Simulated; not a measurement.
{"formula": "Hf2AgZn", "space_group": "P4mm", "property": "Bader charges", "method": {"name": "r²SCAN, with Bader's analysis of the density", "program": "our DFT code", "known_error": "In our tests on over 100 crystals, our DFT code's and VASP's mean charges of an element differed by 0.01 e in the median, and by about 0.3 e at most, in perchlorates, where our DFT code's match a calculation with all the electrons."}, "notes": ["A Bader charge is not an oxidation state: in a salt it's usually smaller, and in an alloy it also counts how the atoms share the space.", "Our own script averages the atoms' charges, and gives any maximum of the density on a bond between two like atoms of a non-metal or metalloid to those atoms.", "Electrons between the atoms, as in an electride, count as an atom's unless the density has a maximum there.", "The values leave out spin–orbit coupling."], "caution": "Some of these results are doubtful; see the notes after them.", "structure": {"cell": {"a": 3.144, "c": 7.624}, "sites": [["Hf", "1a", 0, 0, 0], ["Hf", "1b", 0.5, 0.5, 0.276], ["Ag", "1a", 0, 0, 0.5463], ["Zn", "1b", 0.5, 0.5, 0.7452]], "relaxed_in": "r²SCAN", "starting_structure": "a guess, made by putting other elements into a known structure and scaling its cell"}, "values": {"mean_charges_e": {"Hf": null, "Ag": -0.76, "Zn": -0.36}, "mean_basin_volumes_Å3": {"Hf": 18.3, "Ag": 20.6, "Zn": 16.7}, "electrons_outside_the_atoms_per_formula_unit": null}, "ground_state": {"method": "r²SCAN", "program": "our DFT code", "energy_above_hull_meV_per_atom": 43, "magnetic_order": "none"}, "notes_on_the_results": {"notes": ["The density has maxima away from the nuclei, whose 0.31 electrons per formula unit belong to no atom.", "Some are so faint that a small change of the density could remove them. Hf has +0.72 e with them and about +0.56 without, so its charge is not settled.", "The remaining notes are on the crystal's structure and ground state.", "The crystal's relaxation moved far from the starting structure."]}, "run_times": {"this_property": ["Our DFT code, r²SCAN single point with Bader charges (4 atoms, 2,700 k-points): 49 s on 4 vCPUs (AMD EPYC)."]}}